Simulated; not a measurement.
{"formula": "Hf6C4P", "space_group": "Cmcm", "property": "plasma frequency and Fermi velocity", "method": {"name": "r²SCAN", "program": "The DFT code and BoltzTraP2 26.3.1", "known_error": "In our tests on 28 metals, its plasma frequencies missed the measured ones by 13% in the median and were mostly too high, most of all in the magnets Fe and FeSn, at 1.7 and 2.6 times the measured."}, "notes": ["BoltzTraP2 interpolated the bands from 342 irreducible k-points. The sums over the Fermi surface are at 300 K, without spin–orbit coupling. The plasma frequency is Drude's, unscreened. All electrons are taken to have one mean free path λ, which isn't calculated. Correlations that make electrons heavier are left out."], "values": {"plasma_frequency_eV": 2.61, "rms_fermi_velocity_1e5_m_per_s": 4.81, "resistivity_times_mean_free_path_1e-16_ohm_m2": 36.7, "lowest_plasma_frequency_eV": 1.41, "highest_plasma_frequency_eV": 3.14, "resistivity_times_mean_free_path_along_best_axis_1e-16_ohm_m2": 27.0, "resistivity_times_mean_free_path_along_worst_axis_1e-16_ohm_m2": 101}, "structure": {"cell": {"a": 3.349, "b": 10.926, "c": 17.055}, "sites": [["Hf", "4a", 0, 0, 0], ["Hf", "4c", 0, 0.1583, 0.25], ["Hf", "8f", 0, 0.2744, 0.5785], ["Hf", "8f", 0, 0.4611, 0.1535], ["C", "8f", 0, 0.0902, 0.1244], ["C", "8f", 0, 0.3612, 0.0405], ["P", "4c", 0, 0.8373, 0.25]], "relaxed_in": "r²SCAN", "starting_structure": "a guess, made by putting other elements into another crystal's structure, and relaxing or resizing it with learned potentials"}, "ground_state": {"method": "r²SCAN", "program": "dft", "energy_above_hull_meV_per_atom": 0, "magnetic_order": "none"}, "notes_on_the_results": {"notes": ["The plasma frequency is 3.14 eV along b, 2.91 along a and 1.41 along c, with a root mean square of 2.61. On their own k-mesh, these sums have 0.16 states per eV and atom at the Fermi level.", "The resistivity times λ is 27.0 × 10⁻¹⁶ Ω m² along a, 28.8 along b and 101 along c, with a harmonic mean of 36.7."]}, "run_times": {"this_property": ["r²SCAN single point with band energies, 5 runs (22 atoms, 160 k-points): from 46 s (bands at 72 k-points) to 2.0 min (bands at 320 k-points) on 16 vCPUs (Intel Xeon), summing to 6.1 min.", "BoltzTraP2, band interpolation and Boltzmann transport, 3 runs (22 atoms, 7 bands): from 3 s (143 irreducible k-points) to 5 s (342 irreducible k-points) on 4 vCPUs (AMD EPYC), summing to 12 s.", "Together these used 99 vCPU-minutes."]}}